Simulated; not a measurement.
{"material": "Fm-3m CoSi₂(110) on Pca2₁ ZrO₂(110)", "family": "metals on semiconductors and insulators", "design": {"substrate": "ZrO2 Pca2_1", "film": "CoSi2", "fit": 1}, "method": "One abrupt interface between two stoichiometric slabs in vacuum, at 0 K, with the film strained to the substrate. Indices are on the axes of each space group's standard setting. Each crystal was relaxed beforehand in r²SCAN+rVV10 in VASP. The learned potential PET-MAD ranked its faces and endings, and with D3 chose the arrangement, and but for magnetic metals and some other magnets set the film's thinning and inner displacements and each slab's far face, which DFT holds as they are. r²SCAN+rVV10 in our DFT code (PAW, 480 eV, dipole correction) relaxed up to 6 Å on each side of the interface, and the same atoms of each slab alone, for up to three pairs of endings. The values are those of the pair with the highest work of separation less the cost of its two cuts, which is the potential's less what the bare slabs gain in DFT. Band edges are those of the unstrained bulk crystals in HSE06, plus any spin–orbit shift from r²SCAN in VASP, lined up by the atoms' potentials in each slab's middle, and followed to the interface along any field there.", "check_against_measurements": {"summary": "The barriers were compared with published measurements on 249 pairs, whatever face was measured and with a pair's two barriers related by its measured gap, and were 0.45 eV off for electrons and 0.53 for holes (root mean square), with the largest misses on wide gaps. Their differences between two substrates under one metal beat predicting none, though for electrons only narrowly without the gaps of over 5 eV, but those between two metals on one substrate didn't: they were 0.44 eV off against 0.38, though 70% of those measured at 0.2 eV or more had the right sign. The works were compared with those of 62 pairs, mostly from liquid drops on ceramics or glass and then raised by 28% (the median by which the solid metals' calculated surface energies exceed their liquids' measured surface tensions), and were 0.76 J/m² too high on average, most of all on nitrides, SiC and diamond, and their differences were worse than predicting none (1.04 against 0.54 J/m²). The dipole is unchecked. Where two metals' barriers were calculated to differ by 0.65 eV or more, the measured difference was typically a third of that, so a ranking of metals is the calculation's, and may not hold in real contacts. The 25 electron barriers that were calculated at 0.6 eV or less, with 1.5 eV or more for holes, were 0.5 eV too low on average. About a fifth of the library was added after this comparison: most of its magnets, ordered alloys and semimetals, every crystal of over 24 atoms, and those with Pr, Nd or a noble gas. Eleven electron barriers with those metals, seven of them Cr's, were then 0.77 eV off, or 0.43 without Cr on BN, which was 2.2 eV too low. Three more were stopped unfinished.", "properties": {"electron barrier": {"bar": "missed, with an error in a change of substrate of 0.63 eV, against a bar of 0.40 and 1.31 for predicting no change", "least_change_taken_as_resolved": "0.65 eV"}, "hole barrier": {"bar": "missed, with an error in a change of substrate of 0.80 eV, against a bar of 0.40 and 1.71 for predicting no change", "least_change_taken_as_resolved": "0.8 eV"}}, "failed": {"a barrier's change between two metals on one substrate": "an error of 0.44 eV, against a bar of 0.40 and 0.38 for predicting no change", "work of separation": "an error in a change of 1.04 J/m², against a bar of 0.45 and 0.54 for predicting no change"}}, "known_limit": "Against measurements of liquid metals on crystals with a gap, this method's works of separation did worse than predicting no change. They are those of ideal, clean faces, and can be many times the measured ones, above all on diamond, SiC and nitrides.", "warnings": ["Nothing tests how far the two crystals would react in time, or whether this interface could be grown. Other faces, endings or oxygen contents can give very different values."], "substrate": {"formula": "ZrO2", "space_group": "Pca2_1", "lattice_lengths_A": [5.272, 5.064, 5.085], "face": "(110)", "cells_in_the_ending": 1, "outer_planes_before_relaxing": "ZrO₃, Zr at 0.4 Å, O at 0.9 Å, O at 1.3 Å", "on_the_relaxed_bare_face": "each element's outermost atom lies at a depth of 0.0 Å for O and 0.4 Å for Zr", "hse06_gap_eV": 5.5, "r2scan_rvv10_gap_without_spin_orbit_coupling_eV": 4.39, "spin_orbit_coupling_included": true, "bare_ionisation_energy_eV": 6.95, "bare_electron_affinity_eV": 1.45}, "film": {"formula": "CoSi2", "space_group": "Fm-3m", "lattice_lengths_A": [5.308, 5.308, 5.308], "face": "(110)", "cells_in_the_ending": 1, "outer_planes_before_relaxing": "CoSi₂, CoSi₂ at 1.9 Å", "on_the_relaxed_bare_face": "each element's outermost atom lies at a depth of 0.0 Å for Co and 0.1 Å for Si", "note": "The lattice lengths are the unstrained crystal's, and the bare levels the strained film's.", "bare_work_function_eV": 5.1}, "fit": "2 cells of CoSi₂(110) on 1 of ZrO₂(110), with [001] along [001], in 37.2 Å² and 102 atoms; the film is strained by −2.6% and −4.2% in the plane and +2.6% along its normal", "values": {"electron_barrier_eV": 1.63, "hole_barrier_eV": 3.88, "work_of_separation_J_per_m2": 1.81, "shortest_distance_across_A": 1.71, "interface_dipole_eV": 2.02}, "standard_errors": {}, "definitions": {"electron_barrier_eV": "The substrate's conduction edge less the Fermi level.", "hole_barrier_eV": "The Fermi level less the substrate's valence edge.", "work_of_separation_J_per_m2": "The energy to part the interface into two relaxed slabs, with the film still strained.", "shortest_distance_across_A": "The shortest distance between an atom of the substrate and one of the film.", "interface_dipole_eV": "How far joining raises the film's levels against the substrate's, from where a common vacuum level puts them."}, "search": ["the learned potential PET-MAD, with D3's dispersion, relaxed 32 placings of 2 pairs of endings, and has a work of separation of 1.97 J/m² for this one", "ZrO₂ ends, before relaxing and in one cell of its face, in ZrO₃, Zr at 0.4 Å, O at 0.9 Å, O at 1.3 Å", "CoSi₂ ends, before relaxing and in one cell of its face, in CoSi₂, CoSi₂ at 1.9 Å"], "other_endings": ["in the same DFT with ZrO₂ ending in O, Zr₂O at 0.6 Å, O₂ at 0.9 Å, ZrO₃ at 2.4 Å, which ranks 0.34 J/m² behind: electron barrier 2.10 eV, hole barrier 3.40 eV, dipole +1.44 eV and work of separation 1.61 J/m², with a bare ionisation energy of 7.05 eV for ZrO₂ and Si–O nearest across (its joined cell's furthest atom, of O, moved 0.59 Å)"], "bonding": "shortest distance across 1.71 Å (Si–O, the film's atom first); contacts within 1.17 times their covalent radii and 0.7 Å of both atoms' shortest: Si–O 5.4 per nm² at 1.71–1.73 Å, Co–Zr 5.4 per nm² at 2.59–2.65 Å, Si–Zr 2.7 per nm² at 3.28 Å", "structure": {"cell_A": [[5.085, 0.0, 0.0], [0.0, 7.31, 0.0], [0.0, 0.0, 44.8]], "symbols": "O O O Zr Zr O O Zr Zr O O O O O O Zr Zr O O Zr Zr O O O O O O Zr Zr O O Zr Zr O O O O O O Zr Zr O O Zr Zr O O O O O O Zr Zr O O Zr Zr O O O Co Si Si Co Si Si Co Si Si Co Si Si Co Si Si Co Si Si Co Si Si Co Si Si Co Si Si Co Si Si Co Si Si Co Si Si Co Si Si Co Si Si", "substrate_atoms": 60, "positions_from_the_learned_potential_A": [[1.22, 3.36, 7.21], [3.44, 0.46, 7.24], [3.85, 3.26, 7.42], [0.04, 4.95, 7.66], [5.02, 1.58, 7.69], [0.86, 6.87, 7.75], [3.31, 5.37, 8.57], [2.55, 3.38, 8.99], [2.57, 7.21, 9.01], [1.28, 1.69, 9.32], [0.77, 4.56, 9.43], [3.85, 1.62, 9.44], [1.26, 6.86, 10.81], [3.26, 3.97, 10.86], [3.81, 6.76, 10.97], [0.03, 1.26, 11.12], [5.07, 5.09, 11.27], [0.71, 3.1, 11.72], [3.25, 1.59, 12.18], [2.55, 6.93, 12.69], [2.55, 3.4, 12.81], [1.27, 5.25, 12.94], [0.71, 0.7, 13.03], [3.81, 5.11, 13.07], [1.27, 3.08, 14.48], [3.25, 0.18, 14.52], [3.81, 2.94, 14.61], [0.01, 4.8, 14.74], [0.01, 1.26, 14.86], [0.71, 6.6, 15.38], [3.25, 5.1, 15.83], [2.55, 3.13, 16.34], [2.55, 6.9, 16.47], [1.27, 1.45, 16.59], [0.71, 4.2, 16.69], [3.81, 1.31, 16.72], [1.27, 6.58, 18.14], [3.25, 3.69, 18.17], [3.81, 6.45, 18.26], [0.01, 0.99, 18.39], [0.01, 4.77, 18.52], [0.71, 2.8, 19.03], [3.3, 1.3, 19.53], [2.56, 6.62, 19.96], [2.52, 3.09, 20.1], [1.25, 4.98, 20.23], [0.79, 0.45, 20.35], [3.79, 4.78, 20.39], [1.25, 2.9, 21.82], [3.31, 7.13, 21.81], [3.8, 2.61, 21.96], [5.04, 4.5, 22.03], [5.07, 0.96, 22.11], [0.69, 6.27, 22.65], [3.32, 4.77, 23.23], [2.54, 2.81, 23.67], [2.41, 6.57, 23.67], [1.34, 1.15, 23.62], [0.83, 4.02, 24.16], [3.85, 0.87, 24.11], [2.47, 6.91, 37.59], [3.8, 1.43, 37.55], [1.15, 1.43, 37.55], [5.02, 1.43, 35.59], [1.24, 6.91, 35.7], [3.72, 6.91, 35.7], [2.48, 6.91, 33.77], [3.78, 1.43, 33.71], [1.19, 1.43, 33.71], [5.03, 1.43, 31.82], [1.24, 6.91, 31.82], [3.73, 6.91, 31.82], [2.48, 6.92, 29.91], [3.78, 1.41, 29.9], [1.17, 1.43, 29.92], [4.78, 1.38, 27.75], [1.15, 6.97, 28.14], [3.67, 6.73, 27.97], [2.21, 6.44, 26.24], [3.67, 0.88, 25.81], [1.26, 1.15, 26.16], [2.47, 3.26, 37.59], [3.8, 5.09, 37.55], [1.15, 5.09, 37.55], [5.02, 5.08, 35.59], [1.24, 3.26, 35.7], [3.72, 3.26, 35.7], [2.48, 3.25, 33.77], [3.78, 5.08, 33.71], [1.19, 5.08, 33.71], [5.03, 5.08, 31.82], [1.24, 3.26, 31.82], [3.73, 3.26, 31.82], [2.48, 3.26, 29.92], [3.8, 5.09, 29.92], [1.19, 5.07, 29.9], [0.17, 5.04, 27.77], [1.27, 3.08, 27.99], [3.82, 3.32, 28.16], [2.73, 2.82, 26.31], [3.68, 4.81, 26.2], [1.22, 4.48, 25.74]], "relaxed_positions_A": [[1.22, 3.36, 7.21], [3.44, 0.46, 7.24], [3.85, 3.26, 7.42], [0.04, 4.95, 7.66], [5.02, 1.58, 7.69], [0.86, 6.87, 7.75], [3.31, 5.37, 8.57], [2.55, 3.38, 8.99], [2.57, 7.21, 9.01], [1.28, 1.69, 9.32], [0.77, 4.56, 9.43], [3.85, 1.62, 9.44], [1.26, 6.86, 10.81], [3.26, 3.97, 10.86], [3.81, 6.76, 10.97], [0.03, 1.26, 11.12], [5.07, 5.09, 11.27], [0.71, 3.1, 11.72], [3.25, 1.59, 12.18], [2.55, 6.93, 12.69], [2.55, 3.4, 12.81], [1.27, 5.25, 12.94], [0.71, 0.7, 13.03], [3.81, 5.11, 13.07], [1.27, 3.08, 14.48], [3.25, 0.18, 14.52], [3.81, 2.94, 14.61], [0.01, 4.8, 14.74], [0.01, 1.26, 14.86], [0.71, 6.6, 15.38], [3.25, 5.1, 15.83], [2.55, 3.13, 16.34], [2.55, 6.9, 16.47], [1.27, 1.45, 16.59], [0.71, 4.2, 16.69], [3.81, 1.31, 16.72], [1.27, 6.58, 18.14], [3.25, 3.69, 18.17], [3.81, 6.45, 18.26], [0.01, 0.99, 18.39], [0.01, 4.77, 18.52], [0.71, 2.8, 19.03], [3.29, 1.3, 19.51], [2.55, 6.62, 19.98], [2.52, 3.09, 20.13], [1.26, 4.98, 20.21], [0.78, 0.46, 20.34], [3.81, 4.78, 20.39], [1.25, 2.91, 21.82], [3.32, 7.11, 21.8], [3.8, 2.61, 21.96], [5.03, 4.5, 22.07], [5.07, 0.96, 22.13], [0.7, 6.27, 22.64], [3.33, 4.77, 23.25], [2.55, 2.8, 23.69], [2.42, 6.57, 23.69], [1.37, 1.14, 23.59], [0.85, 4.03, 24.16], [3.87, 0.88, 24.12], [2.46, 6.89, 37.65], [3.78, 1.41, 37.61], [1.13, 1.41, 37.61], [5.0, 1.4, 35.65], [1.22, 6.89, 35.76], [3.7, 6.89, 35.76], [2.47, 6.88, 33.83], [3.76, 1.4, 33.77], [1.17, 1.4, 33.77], [5.01, 1.4, 31.88], [1.22, 6.89, 31.88], [3.71, 6.89, 31.88], [2.45, 6.89, 29.96], [3.77, 1.38, 29.95], [1.15, 1.41, 29.96], [4.79, 1.34, 27.79], [1.13, 6.92, 28.18], [3.66, 6.71, 28.01], [2.19, 6.42, 26.27], [3.67, 0.85, 25.84], [1.27, 1.13, 26.2], [2.46, 3.23, 37.65], [3.78, 5.06, 37.61], [1.13, 5.06, 37.61], [5.0, 5.06, 35.65], [1.22, 3.23, 35.76], [3.7, 3.23, 35.76], [2.47, 3.23, 33.83], [3.76, 5.06, 33.77], [1.17, 5.06, 33.77], [5.01, 5.06, 31.88], [1.22, 3.23, 31.88], [3.71, 3.23, 31.88], [2.48, 3.23, 29.97], [3.78, 5.07, 29.97], [1.16, 5.03, 29.94], [0.13, 5.0, 27.77], [1.26, 3.07, 28.03], [3.8, 3.28, 28.2], [2.72, 2.79, 26.33], [3.64, 4.78, 26.21], [1.21, 4.44, 25.78]], "largest_force_eV_per_A": 0.015}, "run_times": ["structure search with the learned potential PET-MAD and D3 (102 atoms): 339 s on 16 vCPUs (AMD EPYC).", "r²SCAN+rVV10 potentials and edges of a bulk crystal in our DFT code (12 atoms): 8 s on 16 vCPUs (Intel Xeon).", "HSE06 band edges of a bulk crystal in our DFT code (12 atoms): 8 s on 16 vCPUs (AMD EPYC).", "r²SCAN+rVV10 relaxation of a slab in our DFT code, 5 runs (42 to 102 atoms): 36 to 297 s each on 16 vCPUs (AMD EPYC, Intel Xeon).", "r²SCAN+rVV10 single point of a slab in our DFT code, 5 runs (42 to 102 atoms): 32 to 209 s each on 16 vCPUs (AMD EPYC, Intel Xeon)."]}